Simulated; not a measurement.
{"formula": "Ra2Cu2US5", "space_group": "C2/m", "property": "effective masses", "method": {"name": "r²SCAN without spin–orbit coupling or phonons, as the bare bands' conductivity masses, averaged over each edge's carriers at 300 K", "program": "The DFT code and BoltzTraP2 26.3.1", "known_error": "We have no test on magnets or on bands as narrow as its electrons', whose masses depend strongly on the functional, and whose real carriers often hop as small polarons."}, "notes": ["A carrier's mass is the harmonic mean over directions.", "The distance to the next band is the least at one k-point, among the states within 0.1 eV of the edge.", "The moments are held in their order, which a real crystal may have lost at 300 K. Another order, even of nearly the same energy, can halve or double a heavy mass.", "Values are capped at 50 mₑ. A heavier mass is only rough, and the interpolation's noise can make it far too light.", "In reality an actinide's 5f bands are much changed by spin–orbit coupling and by correlation, which are left out, so the figures for any edge that is made of them are only a rough guide.", "The remaining notes are on the crystal's structure and ground state.", "Nearly all the compounds of Ra from which the hull is built are copies of like elements' compounds, so a missing competing phase is likelier than usual.", "A partly filled 5f shell has several states in r²SCAN, and a calculation can end in one that is up to 0.1 eV per atom above the lowest, with another gap and another ranking of the magnetic orders.", "The ground state's moments on uranium are the spins alone, without the orbital moments that spin–orbit coupling brings. The real moments on uranium, and their order, may be quite different, or they may vanish.", "r²SCAN puts the filled 5f levels of uranium too high and the empty ones too low, so the real gap may be much wider than r²SCAN's.", "r²SCAN can choose the wrong magnetic order, or give one to a crystal that really has none."], "caution": "Some of these results are doubtful; see the notes after them.", "structure": {"cell": {"a": 13.974, "b": 4.131, "c": 9.428, "beta": 115.67}, "sites": [["Ra", "4i", 0.1783, 0, 0.6995], ["Cu", "4i", 0.4508, 0, 0.7043], ["U", "2a", 0, 0, 0], ["S", "2d", 0, 0.5, 0.5], ["S", "4i", 0.1376, 0, 0.3047], ["S", "4i", 0.3917, 0, 0.0639]], "relaxed_in": "r²SCAN", "starting_structure": "a guess, made by putting other elements into another crystal's structure, with its cell estimated from like compounds, by learned potentials and a fit to DFT's volumes"}, "values": {"electron_mass_mₑ": 8.3, "electron_masses_by_direction_mₑ": {"along b": 2.8, "along a": "over 50", "normal to the ab plane": "over 50"}, "electron_density_of_states_mass_mₑ": 8.3, "effective_density_of_conduction_states_at_300_K_per_cm3": 6e+20, "distance_to_the_next_conduction_band_of_its_spin_eV": 0.13, "hole_mass_mₑ": 2.5, "hole_masses_by_direction_mₑ": {"along b": 0.9, "along a": 11, "normal to the ab plane": "over 50"}, "hole_density_of_states_mass_mₑ": 3.3, "effective_density_of_valence_states_at_300_K_per_cm3": 1.5e+20, "distance_to_the_next_valence_band_of_its_spin_eV": 0.3}, "ground_state": {"method": "r²SCAN", "program": "dft", "energy_above_hull_meV_per_atom": 0, "magnetic_order": "antiferromagnetic", "kind_of_order_is_decided_in_this_method": false}, "notes_on_the_results": {"notes": ["Electrons: 2.84 mₑ along b, 100 along a and 1600 normal to the ab plane, with a harmonic mean of 8.27. Their density-of-states mass, with all bands and valleys, is 8.26 mₑ. At the edge's own wavevector, the next band of its spin lies 0.18 eV higher. Among the states within 0.1 eV of the edge, that vertical distance falls to about 0.13 eV.", "Holes: 0.90 mₑ along b, 10.7 along a and 47000 normal to the ab plane, with a harmonic mean of 2.49. Their density-of-states mass, with all bands and valleys, is 3.32 mₑ. At the edge's own wavevector, the next band of its spin lies 0.40 eV lower. Among the states within 0.1 eV of the edge, that vertical distance falls to about 0.30 eV.", "The gap of these bands, 0.63 eV, is well under HSE06's, 1.85, so their edges may be other states than the real ones, or have other shapes.", "The magnetic cell is twice as large as the crystal's primitive cell. That folds the bands, so the next band can be the same one, brought from another wavevector."]}, "run_times": {"this_property": ["r²SCAN single point with band energies, 6 runs (20 atoms, 96 k-points, spin-polarised): from 72 s (bands at 1 k-point) to 15 min (bands at 320 k-points) on 16 vCPUs, summing to 34 min.", "BoltzTraP2, band interpolation and Boltzmann transport (20 atoms, 14 bands, 307 irreducible k-points): 5 s on 4 vCPUs (AMD EPYC).", "Together these used 9.1 vCPU-hours."]}}